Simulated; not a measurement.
{"property": "nucleation of a metal on a surface: a small cluster, flat against heaped", "metal": "Ag", "atoms": 6, "substrate": "bare TiN(100)", "series": ["Ag clusters on bare TiN(100), by the number of atoms", "Clusters of 6 atoms on bare TiN(100), by the metal", "Clusters of 6 Ag atoms, by the substrate"], "slab": "The slab was cut from the bulk crystal, with 4 atomic layers. The lowest 2 are held at the bulk's places. Its cell has 104 atoms. ", "method": "Plane-wave PAW DFT, with a dipole correction, a 3×3 k-mesh and 0.15 eV of Gaussian smearing, from which the energies are extrapolated to none. r²SCAN+rVV10 (cutoff 510 eV) chose the structures. RPBE (510 eV) and PBEsol (510 eV) relaxed those again wherever they give a value, with no wider search. All are on r²SCAN+rVV10's lattice. In the DFT code each final energy had a search for lower electronic states with collinear spins, which doesn't try every magnetic order. There is no spin–orbit, zero-point or thermal term, and no vibrations were calculated. The free atom is in each method's lowest state, which needn't be the real atom's.", "search": "The learned potentials PET-MAD-S v1.6.0 and PET-OMat-S v1.0.0 (with D3) and a third one relaxed 510 random, grown and altered starts, and any that split or came within 4.3 Å of its periodic image was dropped. r²SCAN+rVV10 at 450 eV on a 2×2 k-mesh shifted off Γ began to relax 20 of their low structures, and went on with 8, of which 4 had the full settings. A potential also chose some of the relaxations' steps, but every structure here ends on DFT's own forces (at most 0.06 eV/Å, or 0.08 in the other relaxed methods).", "definitions": "A cluster is heaped if an atom sits on top of others, or stands over 1.2 Å above one and clearly further from the slab, so an upright one counts. Any other is called flat, and can be tilted, puckered or even three-dimensional. Either may be a saddle. One under which a bond of the slab has parted counts apart, as reacted. Reactions, alloying and defects weren't searched for. But for their difference, the energies are of the lower of flat and heaped, and a positive binding is a gain.", "known_errors": "This method missed our own marks against measurements. In r²SCAN+rVV10, dimers' binding on metals had a median error of 47% (0.09 eV; always guessing the measured median gives 34%), too strong in 6 of 14, with the right sign in 10 of 11 changes over 0.1 eV. Lone atoms' binding, nearly all on metals, had a median error of 26% (0.53 eV; always guessing the measured median gives 15%), too strong in 21 of 26, with the right sign in 48 of 62 changes over 0.1 eV. Whether the flat cluster of six is the lower gave the observed wetting in 50 of 59 pairs, and wrongly said 'wets' in 9 and 'does not wet' in 0, while guessing that metals alone are wetted gets 50. No nitride, silica or passivated face was among these. A search of twice the effort from another seed, on 25 random pairs of this sort, ended over 0.1 eV lower for 8 of 129 structures and as much higher for 1 (by at most 1.2 eV, or 11% of that one's binding against free atoms). It found 6 forms that the first hadn't, and missed 3. With a denser mesh (and a metal one layer thicker) or a wider sheet, the binding per atom of 12 clusters of four against free atoms moved by at most 0.09 eV (2%). Heaped less flat moved by at most 0.11 eV (10% of its mean size), but for one case whose new search missed the lowest heap, by 2.0 eV.", "doubts": ["Some of these results are doubtful; see the notes after them."], "energies_eV": {"heaped less flat, for the whole cluster (positive if flat is lower)": {"r²SCAN+rVV10": 0.24, "PBEsol": 0.11}, "binding per atom, against lone adatoms": {"r²SCAN+rVV10": 0.68, "PBEsol": 0.7}, "binding of the last atom, against a lone adatom": {"r²SCAN+rVV10": 1.03, "PBEsol": 1.01}, "energy per atom over the bulk metal": {"r²SCAN+rVV10": 0.92, "PBEsol": 0.92}, "binding per atom, against free atoms": {"r²SCAN+rVV10": 2.25, "PBEsol": 2.17}, "binding against two clusters, of 4 and 2 atoms": {"r²SCAN+rVV10": 1.48, "PBEsol": 1.45}, "binding against two clusters, of 3 and 3 atoms": {"r²SCAN+rVV10": 1.59, "PBEsol": 1.59}}, "agreement_on_the_sign": {"heaped less flat, for the whole cluster (positive if flat is lower)": "all 2 methods agree", "binding per atom, against lone adatoms": "all 2 methods agree"}, "changes_of_form": ["In RPBE the flat cluster came too near its periodic image."], "structures_in_r²SCAN+rVV10": {"surface_cell_ang": [[10.77, 0.0], [0.0, 10.77]], "flat": {"shape": "planar", "raised_atoms": 0, "distances_between_neighbours_ang": [2.71, 2.71, 2.73, 2.73, 2.74, 2.74, 2.75, 2.76, 2.84], "each_atom's_nearest_in_the_slab_ang": ["N 2.72, Ti 2.93, Ti 3.06", "N 2.77, Ti 2.91", "N 2.69, Ti 2.87", "N 2.82, Ti 2.91", "N 2.77, Ti 2.93, Ti 3.06, N 3.17", "N 2.66, Ti 2.89"], "heights_over_the_clean_slab's_highest_atom_but_H_ang": [2.48, 2.53, 2.47, 2.55, 2.49, 2.45], "largest_move_of_a_slab_atom_but_H_ang": 0.1, "bader_charge_e": -0.83, "atoms'_Hirshfeld_moments_muB": [0.0, 0.0, 0.0, 0.0, 0.0, 0.0], "moment_of_the_cell_muB": 0.0, "work_function_eV": 4.01, "binding_within_the_cluster_lifted_off_and_frozen_eV": 8.36, "binding_of_that_frozen_cluster_to_the_slab_eV": 5.16, "distance_to_its_periodic_image_ang": 5.5, "atoms_from_its_middle_ang": ["Ag -2.19 -0.80 -0.02", "Ag -0.46 1.34 0.04", "Ag -3.16 1.76 -0.02", "Ag 0.46 -1.35 0.06", "Ag 2.19 0.80 0.00", "Ag 3.16 -1.76 -0.05"], "nearest_slab_atoms_ang": ["N 3.77 -2.47 -2.54", "N -3.72 2.54 -2.54", "N -2.89 -1.64 -2.51", "N -1.22 0.86 -2.59", "N 2.94 1.71 -2.52", "N 1.26 -0.79 -2.59", "Ti -3.30 0.46 -2.58", "Ti 3.34 -0.38 -2.58", "Ti 0.86 1.30 -2.56", "Ti -0.81 -1.22 -2.56", "Ti 1.67 -2.87 -2.58", "Ti -1.63 2.94 -2.58", "N -0.40 -3.30 -2.53", "N 0.44 3.37 -2.53"]}, "heaped": {"shape": "three-dimensional", "raised_atoms": 1, "distances_between_neighbours_ang": [2.66, 2.66, 2.73, 2.73, 2.75, 2.79, 2.8, 2.8, 2.81, 2.81], "each_atom's_nearest_in_the_slab_ang": ["N 2.36", "N 2.85, Ti 2.88, N 3.10, Ti 3.15", "N 3.88", "N 2.36", "N 2.84, Ti 2.88, N 3.10, Ti 3.15", "N 2.51, Ti 2.88"], "heights_over_the_clean_slab's_highest_atom_but_H_ang": [2.27, 2.5, 3.66, 2.27, 2.5, 2.39], "largest_move_of_a_slab_atom_but_H_ang": 0.08, "bader_charge_e": -0.43, "atoms'_Hirshfeld_moments_muB": [0.0, 0.0, 0.0, 0.0, 0.0, 0.0], "moment_of_the_cell_muB": 0.0, "work_function_eV": 3.78, "binding_within_the_cluster_lifted_off_and_frozen_eV": 9.24, "binding_of_that_frozen_cluster_to_the_slab_eV": 4.04, "distance_to_its_periodic_image_ang": 6.1, "atoms_from_its_middle_ang": ["Ag -1.98 -1.13 -0.33", "Ag -1.76 1.67 -0.10", "Ag 0.01 -0.05 1.06", "Ag 2.27 -0.27 -0.33", "Ag 0.97 2.22 -0.10", "Ag 0.49 -2.44 -0.21"], "nearest_slab_atoms_ang": ["N -1.86 -1.51 -2.65", "N 2.29 -0.68 -2.66", "N 0.64 -3.19 -2.60", "N 1.47 3.48 -2.60", "N -2.70 2.65 -2.60", "Ti -2.29 0.58 -2.71", "Ti 1.89 1.42 -2.71", "Ti 0.21 -1.06 -2.73", "N -0.19 0.96 -2.68", "Ti -0.61 3.04 -2.69", "Ti 4.38 -0.26 -2.74", "Ti -3.95 -1.92 -2.74", "Ti 2.72 -2.76 -2.72", "Ti -1.45 -3.59 -2.72"]}}, "lone_adatom": {"binding_against_the_free_atom_eV": {"r²SCAN+rVV10": 1.57, "RPBE": 0.96, "PBEsol": 1.46}, "in_r²SCAN+rVV10": {"each_atom's_nearest_in_the_slab_ang": ["Ti 2.88, Ti 2.89, N 2.93, N 2.93"], "heights_over_the_clean_slab's_highest_atom_but_H_ang": [2.41], "largest_move_of_a_slab_atom_but_H_ang": 0.09, "bader_charge_e": -0.41, "atoms'_Hirshfeld_moments_muB": [0.0], "moment_of_the_cell_muB": 0.0, "work_function_eV": 3.42}}, "free_atom's_unpaired_electrons": {"r²SCAN+rVV10": 1.0, "RPBE": 1.0, "PBEsol": 1.0}, "bulk_metal_cohesive_energy_eV": {"r²SCAN+rVV10": 3.17, "RPBE": 2.02, "PBEsol": 3.09}, "clean_slab_in_r²SCAN+rVV10": {"work_function_eV": 2.77}, "other_runs": "Those of the lone adatom, the clean slab and the other references are in this pair's record of two atoms, and each smaller cluster's in its own.", "notes_on_the_results": {"doubts": ["With 4, 5 and 6 Ag a learned potential gave a lower structure that came too near its periodic image, such as an endless chain, so a larger cell may hold a lower and longer shape."]}, "run_times": ["relaxations with a learned potential, and not DFT, 5 runs (110 atoms): 1 to 25 s each on one shared H100.", "search for a cluster's structures on the learned potential PET-MAD-S v1.6.0 (110 atoms): 319 s on 8 vCPUs (Intel Xeon).", "search for a cluster's structures on the learned potential PET-OMat-S v1.0.0 (110 atoms): 462 s on 8 vCPUs (AMD EPYC).", "r²SCAN+rVV10 points of a first look at a cluster, in the DFT code, 7 runs (110 atoms): 70 to 92 s each on 8 vCPUs (AMD EPYC).", "r²SCAN+rVV10 points of a first look at a cluster (first steps chosen on PET-MAD-S v1.6.0, corrected to them), in the DFT code, 5 runs (110 atoms): 82 to 112 s each on 8 vCPUs (AMD EPYC).", "r²SCAN+rVV10 points of a first look at a cluster (first steps chosen on PET-OMat-S v1.0.0, corrected to them), in the DFT code, 8 runs (110 atoms): 81 to 103 s each on 8 vCPUs (AMD EPYC).", "r²SCAN+rVV10 points that relax a cluster (first steps chosen on PET-OMat-S v1.0.0, corrected to them), in the DFT code (110 atoms): 113 s on 8 vCPUs (AMD EPYC).", "r²SCAN+rVV10 points that relax a cluster, with the search for lower states (first steps chosen on PET-OMat-S v1.0.0, corrected to them), in the DFT code, 2 runs (110 atoms): 352 to 374 s each on 32 vCPUs (AMD EPYC).", "r²SCAN+rVV10 points that relax a cluster, with the search for lower states (first steps chosen on PET-MAD-S v1.6.0, corrected to them), in the DFT code, 2 runs (110 atoms): 365 to 372 s each on 32 vCPUs (AMD EPYC).", "RPBE points that relax a cluster, with the search for lower states (first steps chosen on PET-MAD-S v1.6.0, corrected to them), in the DFT code, 2 runs (110 atoms): 425 to 426 s each on 32 vCPUs (AMD EPYC, Intel Xeon).", "PBEsol points that relax a cluster, with the search for lower states (first steps chosen on PET-MAD-S v1.6.0, corrected to them), in the DFT code, 2 runs (110 atoms): 393 to 462 s each on 32 vCPUs (AMD EPYC, Intel Xeon).", "r²SCAN+rVV10 single points of a cluster lifted off its slab, with the search for lower states, in the DFT code, 2 runs (6 atoms): 27 to 103 s each on 8 vCPUs (AMD EPYC)."]}